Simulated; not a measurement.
{"material": "P-3m1 PdTe₂(0001) on Pbcm PbO(100)", "family": "metals on semiconductors and insulators", "design": {"substrate": "PbO", "film": "PdTe2", "fit": 1}, "method": "One abrupt interface between two stoichiometric slabs in vacuum, at 0 K, with the film strained to the substrate. Indices are on the axes of each space group's standard setting. Each crystal was relaxed beforehand in r²SCAN+rVV10 in VASP. The learned potential PET-MAD ranked its faces and endings, and with D3 chose the arrangement, and but for magnetic metals and some other magnets set the film's thinning and inner displacements and each slab's far face, which DFT holds as they are. r²SCAN+rVV10 in our DFT code (PAW, 480 eV, dipole correction) relaxed up to 6 Å on each side of the interface, and the same atoms of each slab alone, for up to three pairs of endings. The values are those of the pair with the highest work of separation less the cost of its two cuts, which is the potential's less what the bare slabs gain in DFT. Band edges are those of the unstrained bulk crystals in HSE06, plus any spin–orbit shift from r²SCAN in VASP, lined up by the atoms' potentials in each slab's middle, and followed to the interface along any field there.", "check_against_measurements": {"summary": "The barriers were compared with published measurements on 249 pairs, whatever face was measured and with a pair's two barriers related by its measured gap, and were 0.45 eV off for electrons and 0.53 for holes (root mean square), with the largest misses on wide gaps. Their differences between two substrates under one metal beat predicting none, though for electrons only narrowly without the gaps of over 5 eV, but those between two metals on one substrate didn't: they were 0.44 eV off against 0.38, though 70% of those measured at 0.2 eV or more had the right sign. The works were compared with those of 62 pairs, mostly from liquid drops on ceramics or glass and then raised by 28% (the median by which the solid metals' calculated surface energies exceed their liquids' measured surface tensions), and were 0.76 J/m² too high on average, most of all on nitrides, SiC and diamond, and their differences were worse than predicting none (1.04 against 0.54 J/m²). The dipole is unchecked. Where two metals' barriers were calculated to differ by 0.65 eV or more, the measured difference was typically a third of that, so a ranking of metals is the calculation's, and may not hold in real contacts. The 25 electron barriers that were calculated at 0.6 eV or less, with 1.5 eV or more for holes, were 0.5 eV too low on average. About a fifth of the library was added after this comparison: most of its magnets, ordered alloys and semimetals, every crystal of over 24 atoms, and those with Pr, Nd or a noble gas. Eleven electron barriers with those metals, seven of them Cr's, were then 0.77 eV off, or 0.43 without Cr on BN, which was 2.2 eV too low. Three more were stopped unfinished.", "properties": {"electron barrier": {"bar": "missed, with an error in a change of substrate of 0.63 eV, against a bar of 0.40 and 1.31 for predicting no change", "least_change_taken_as_resolved": "0.65 eV"}, "hole barrier": {"bar": "missed, with an error in a change of substrate of 0.80 eV, against a bar of 0.40 and 1.71 for predicting no change", "least_change_taken_as_resolved": "0.8 eV"}}, "failed": {"a barrier's change between two metals on one substrate": "an error of 0.44 eV, against a bar of 0.40 and 0.38 for predicting no change", "work of separation": "an error in a change of 1.04 J/m², against a bar of 0.45 and 0.54 for predicting no change"}}, "known_limit": "Against measurements of liquid metals on crystals with a gap, this method's works of separation did worse than predicting no change. They are those of ideal, clean faces, and can be many times the measured ones, above all on diamond, SiC and nitrides.", "warnings": ["Nothing tests how far the two crystals would react in time, or whether this interface could be grown. Other faces, endings or oxygen contents can give very different values."], "substrate": {"formula": "PbO", "space_group": "Pbcm", "lattice_lengths_A": [5.915, 5.502, 4.724], "face": "(100)", "cells_in_the_ending": 1, "outer_planes_before_relaxing": "Pb₂, O₂ at 0.6 Å, O₂ at 2.2 Å, Pb₂ at 2.7 Å", "on_the_relaxed_bare_face": "each element's outermost atom lies at a depth of 0.0 Å for Pb and 0.6 Å for O", "hse06_gap_eV": 2.9, "r2scan_rvv10_gap_without_spin_orbit_coupling_eV": 2.45, "spin_orbit_coupling_included": true, "bare_ionisation_energy_eV": 5.45, "bare_electron_affinity_eV": 2.55}, "film": {"formula": "PdTe2", "space_group": "P-3m1", "lattice_lengths_A": [4.056, 4.056, 5.169], "face": "(0001)", "cells_in_the_ending": 1, "outer_planes_before_relaxing": "Te, Pd at 1.4 Å, Te at 2.7 Å", "on_the_relaxed_bare_face": "each element's outermost atom lies at a depth of 0.0 Å for Te and 1.3 Å for Pd", "note": "The lattice lengths are the unstrained crystal's, and the bare levels the strained film's.", "bare_work_function_eV": 4.89}, "fit": "7 cells of PdTe₂(0001) on 4 of PbO(100), with [1-540] along [01-2], in 104.0 Å² and 191 atoms; the film is strained by +2.5% and +1.7% in the plane and −2.5% along its normal", "values": {"electron_barrier_eV": 1.73, "hole_barrier_eV": 1.17, "work_of_separation_J_per_m2": 0.38, "shortest_distance_across_A": 3.69, "interface_dipole_eV": 0.61}, "standard_errors": {}, "definitions": {"electron_barrier_eV": "The substrate's conduction edge less the Fermi level.", "hole_barrier_eV": "The Fermi level less the substrate's valence edge.", "work_of_separation_J_per_m2": "The energy to part the interface into two relaxed slabs, with the film still strained.", "shortest_distance_across_A": "The shortest distance between an atom of the substrate and one of the film.", "interface_dipole_eV": "How far joining raises the film's levels against the substrate's, from where a common vacuum level puts them."}, "search": ["the learned potential PET-MAD, with D3's dispersion, relaxed 32 placings, and has a work of separation of 0.36 J/m² for this one", "PbO ends, before relaxing and in one cell of its face, in Pb₂, O₂ at 0.6 Å, O₂ at 2.2 Å, Pb₂ at 2.7 Å", "PdTe₂ ends, before relaxing and in one cell of its face, in Te, Pd at 1.4 Å, Te at 2.7 Å"], "other_endings": [], "bonding": "shortest distance across 3.69 Å (Te–Pb, the film's atom first); contacts within 1.17 times their covalent radii and 0.7 Å of both atoms' shortest: none", "structure": {"cell_A": [[9.448, 5.502, 0.0], [-9.448, 5.502, 0.0], [0.0, 0.0, 50.4]], "symbols": "Pb Pb O O O O Pb Pb Pb Pb O O O O Pb Pb Pb Pb O O O O Pb Pb Pb Pb O O O O Pb Pb Pb Pb O O O O Pb Pb Pb Pb O O O O Pb Pb Pb Pb O O O O Pb Pb Pb Pb O O O O Pb Pb Pb Pb O O O O Pb Pb Pb Pb O O O O Pb Pb Pb Pb O O O O Pb Pb Pb Pb O O O O Pb Pb Pb Pb O O O O Pb Pb Pb Pb O O O O Pb Pb Pb Pb O O O O Pb Pb Pb Pb O O O O Pb Pb Te Pd Te Te Pd Te Te Pd Te Te Pd Te Te Pd Te Te Pd Te Te Pd Te Te Pd Te Te Pd Te Te Pd Te Te Pd Te Te Pd Te Te Pd Te Te Pd Te Te Pd Te Te Pd Te Te Pd Te Te Pd Te Te Pd Te Te Pd Te Te Pd Te", "substrate_atoms": 128, "positions_from_the_learned_potential_A": [[-1.17, 8.29, 6.98], [5.92, 5.42, 6.98], [8.28, 4.98, 7.55], [-3.53, 8.73, 7.55], [-3.53, 5.99, 9.14], [-1.17, 7.73, 9.14], [-3.53, 8.17, 9.7], [-1.17, 5.54, 9.7], [-1.18, 8.31, 12.91], [5.9, 5.44, 12.91], [8.27, 5.0, 13.48], [-3.54, 8.76, 13.48], [-3.54, 6.01, 15.07], [-1.18, 7.75, 15.07], [-3.54, 8.2, 15.64], [-1.18, 5.56, 15.64], [-1.18, 8.31, 18.83], [5.9, 5.44, 18.83], [8.27, 5.0, 19.4], [-3.54, 8.76, 19.4], [-3.54, 6.01, 20.99], [-1.18, 7.75, 20.99], [-3.54, 8.2, 21.56], [-1.18, 5.56, 21.56], [-1.19, 8.23, 24.78], [5.9, 5.38, 24.76], [8.28, 4.92, 25.31], [-3.54, 8.7, 25.31], [-3.55, 5.95, 26.95], [-1.18, 7.69, 26.92], [-3.57, 8.15, 27.5], [-1.21, 5.5, 27.51], [3.55, 2.79, 6.98], [1.19, 5.42, 6.98], [3.56, 4.98, 7.55], [1.19, 3.23, 7.55], [-8.26, 5.99, 9.14], [3.56, 2.22, 9.14], [1.2, 2.67, 9.7], [-5.89, 5.54, 9.7], [3.54, 2.81, 12.91], [1.18, 5.44, 12.91], [3.54, 5.0, 13.48], [1.18, 3.25, 13.48], [-8.27, 6.01, 15.07], [3.54, 2.25, 15.07], [1.18, 2.69, 15.64], [-5.9, 5.56, 15.64], [3.54, 2.81, 18.83], [1.18, 5.44, 18.83], [3.54, 5.0, 19.4], [1.18, 3.25, 19.4], [-8.27, 6.01, 20.99], [3.54, 2.25, 20.99], [1.18, 2.69, 21.56], [-5.9, 5.56, 21.56], [3.53, 2.75, 24.76], [1.16, 5.4, 24.79], [3.55, 4.93, 25.31], [1.19, 3.21, 25.32], [-8.27, 5.95, 26.91], [3.55, 2.19, 26.9], [1.18, 2.64, 27.49], [-5.94, 5.5, 27.5], [3.55, 8.29, 6.98], [-8.25, 5.42, 6.98], [-5.89, 4.98, 7.55], [1.19, 8.73, 7.55], [1.19, 5.99, 9.14], [3.56, 7.73, 9.14], [1.2, 8.17, 9.7], [3.56, 5.54, 9.7], [3.54, 8.31, 12.91], [-8.27, 5.44, 12.91], [-5.9, 5.0, 13.48], [1.18, 8.76, 13.48], [1.18, 6.01, 15.07], [3.54, 7.75, 15.07], [1.18, 8.2, 15.64], [3.54, 5.56, 15.64], [3.54, 8.31, 18.83], [-8.27, 5.44, 18.83], [-5.9, 5.0, 19.4], [1.18, 8.76, 19.4], [1.18, 6.01, 20.99], [3.54, 7.75, 20.99], [1.18, 8.2, 21.56], [3.54, 5.56, 21.56], [3.53, 8.23, 24.8], [-8.28, 5.37, 24.77], [-5.9, 4.92, 25.33], [1.19, 8.69, 25.33], [1.19, 5.94, 26.94], [3.55, 7.68, 26.95], [1.17, 8.13, 27.52], [3.55, 5.48, 27.5], [-1.17, 2.79, 6.98], [-3.53, 5.42, 6.98], [-1.17, 4.98, 7.55], [-3.53, 3.23, 7.55], [5.92, 5.99, 9.14], [-1.17, 2.22, 9.14], [-3.53, 2.67, 9.7], [8.28, 5.54, 9.7], [-1.18, 2.81, 12.91], [-3.54, 5.44, 12.91], [-1.18, 5.0, 13.48], [-3.54, 3.25, 13.48], [5.9, 6.01, 15.07], [-1.18, 2.25, 15.07], [-3.54, 2.69, 15.64], [8.27, 5.56, 15.64], [-1.18, 2.81, 18.83], [-3.54, 5.44, 18.83], [-1.18, 5.0, 19.4], [-3.54, 3.25, 19.4], [5.9, 6.01, 20.99], [-1.18, 2.25, 20.99], [-3.54, 2.69, 21.56], [8.27, 5.56, 21.56], [-1.19, 2.74, 24.78], [-3.56, 5.39, 24.79], [-1.18, 4.93, 25.33], [-3.53, 3.2, 25.33], [5.92, 5.94, 26.9], [-1.16, 2.18, 26.93], [-3.53, 2.62, 27.5], [8.26, 5.47, 27.49], [1.73, 4.17, 43.42], [3.98, 4.96, 42.1], [3.53, 2.61, 40.8], [1.75, 4.2, 38.41], [3.99, 4.98, 37.09], [3.55, 2.63, 35.77], [1.75, 4.22, 33.39], [3.99, 5.0, 32.07], [3.55, 2.65, 30.76], [-2.32, 4.95, 43.42], [-0.07, 5.75, 42.1], [-0.52, 3.39, 40.8], [-2.3, 4.98, 38.41], [-0.05, 5.77, 37.09], [-0.5, 3.41, 35.77], [-2.3, 5.0, 33.39], [-0.06, 5.79, 32.07], [-0.51, 3.42, 30.8], [-0.97, 1.02, 43.42], [1.28, 1.82, 42.1], [0.83, 10.47, 40.8], [-0.95, 1.05, 38.41], [1.3, 1.84, 37.09], [0.85, 10.49, 35.77], [-0.94, 1.06, 33.39], [1.31, 1.86, 32.08], [-8.57, 5.03, 30.76], [-6.37, 5.74, 43.42], [-4.12, 6.53, 42.1], [-4.57, 4.18, 40.8], [-6.35, 5.77, 38.41], [-4.1, 6.56, 37.09], [-4.55, 4.2, 35.77], [-6.34, 5.79, 33.38], [-4.09, 6.59, 32.07], [-4.53, 4.23, 30.81], [4.43, 7.31, 43.42], [-2.77, 2.6, 42.1], [6.23, 5.75, 40.8], [4.44, 7.34, 38.41], [-2.75, 2.63, 37.09], [6.25, 5.77, 35.77], [4.43, 7.35, 33.39], [-2.76, 2.64, 32.1], [6.24, 5.81, 30.76], [5.78, 3.38, 43.42], [-1.42, 9.68, 42.1], [-1.87, 7.32, 40.8], [5.79, 3.41, 38.41], [-1.4, 9.7, 37.09], [-1.85, 7.34, 35.77], [5.81, 3.44, 33.37], [-1.39, 9.73, 32.04], [-1.83, 7.37, 30.76], [0.38, 8.1, 43.42], [2.63, 8.89, 42.1], [2.18, 6.54, 40.8], [0.4, 8.13, 38.41], [2.64, 8.91, 37.09], [2.2, 6.56, 35.77], [0.39, 8.15, 33.37], [2.65, 8.94, 32.07], [2.2, 6.59, 30.78]], "relaxed_positions_A": [[-1.17, 8.29, 6.98], [5.92, 5.42, 6.98], [8.28, 4.98, 7.55], [-3.53, 8.73, 7.55], [-3.53, 5.99, 9.14], [-1.17, 7.73, 9.14], [-3.53, 8.17, 9.7], [-1.17, 5.54, 9.7], [-1.18, 8.31, 12.91], [5.9, 5.44, 12.91], [8.27, 5.0, 13.48], [-3.54, 8.76, 13.48], [-3.54, 6.01, 15.07], [-1.18, 7.75, 15.07], [-3.54, 8.2, 15.64], [-1.18, 5.56, 15.64], [-1.18, 8.31, 18.83], [5.9, 5.44, 18.83], [8.27, 5.0, 19.4], [-3.54, 8.76, 19.4], [-3.54, 6.01, 20.99], [-1.18, 7.75, 20.99], [-3.54, 8.2, 21.56], [-1.18, 5.56, 21.56], [-1.18, 8.24, 24.77], [5.91, 5.37, 24.76], [8.27, 4.92, 25.33], [-3.54, 8.69, 25.33], [-3.55, 5.94, 26.96], [-1.19, 7.69, 26.93], [-3.56, 8.14, 27.49], [-1.19, 5.51, 27.51], [3.55, 2.79, 6.98], [1.19, 5.42, 6.98], [3.56, 4.98, 7.55], [1.19, 3.23, 7.55], [-8.26, 5.99, 9.14], [3.56, 2.22, 9.14], [1.2, 2.67, 9.7], [-5.89, 5.54, 9.7], [3.54, 2.81, 12.91], [1.18, 5.44, 12.91], [3.54, 5.0, 13.48], [1.18, 3.25, 13.48], [-8.27, 6.01, 15.07], [3.54, 2.25, 15.07], [1.18, 2.69, 15.64], [-5.9, 5.56, 15.64], [3.54, 2.81, 18.83], [1.18, 5.44, 18.83], [3.54, 5.0, 19.4], [1.18, 3.25, 19.4], [-8.27, 6.01, 20.99], [3.54, 2.25, 20.99], [1.18, 2.69, 21.56], [-5.9, 5.56, 21.56], [3.54, 2.76, 24.75], [1.17, 5.39, 24.78], [3.54, 4.93, 25.33], [1.18, 3.2, 25.33], [-8.27, 5.94, 26.92], [3.54, 2.18, 26.9], [1.19, 2.63, 27.49], [-5.92, 5.5, 27.5], [3.55, 8.29, 6.98], [-8.25, 5.42, 6.98], [-5.89, 4.98, 7.55], [1.19, 8.73, 7.55], [1.19, 5.99, 9.14], [3.56, 7.73, 9.14], [1.2, 8.17, 9.7], [3.56, 5.54, 9.7], [3.54, 8.31, 12.91], [-8.27, 5.44, 12.91], [-5.9, 5.0, 13.48], [1.18, 8.76, 13.48], [1.18, 6.01, 15.07], [3.54, 7.75, 15.07], [1.18, 8.2, 15.64], [3.54, 5.56, 15.64], [3.54, 8.31, 18.83], [-8.27, 5.44, 18.83], [-5.9, 5.0, 19.4], [1.18, 8.76, 19.4], [1.18, 6.01, 20.99], [3.54, 7.75, 20.99], [1.18, 8.2, 21.56], [3.54, 5.56, 21.56], [3.55, 8.24, 24.79], [-8.27, 5.36, 24.76], [-5.9, 4.92, 25.35], [1.19, 8.69, 25.35], [1.18, 5.93, 26.95], [3.55, 7.68, 26.95], [1.18, 8.12, 27.51], [3.55, 5.48, 27.5], [-1.17, 2.79, 6.98], [-3.53, 5.42, 6.98], [-1.17, 4.98, 7.55], [-3.53, 3.23, 7.55], [5.92, 5.99, 9.14], [-1.17, 2.22, 9.14], [-3.53, 2.67, 9.7], [8.28, 5.54, 9.7], [-1.18, 2.81, 12.91], [-3.54, 5.44, 12.91], [-1.18, 5.0, 13.48], [-3.54, 3.25, 13.48], [5.9, 6.01, 15.07], [-1.18, 2.25, 15.07], [-3.54, 2.69, 15.64], [8.27, 5.56, 15.64], [-1.18, 2.81, 18.83], [-3.54, 5.44, 18.83], [-1.18, 5.0, 19.4], [-3.54, 3.25, 19.4], [5.9, 6.01, 20.99], [-1.18, 2.25, 20.99], [-3.54, 2.69, 21.56], [8.27, 5.56, 21.56], [-1.18, 2.75, 24.77], [-3.55, 5.38, 24.79], [-1.19, 4.93, 25.36], [-3.54, 3.19, 25.35], [5.91, 5.93, 26.91], [-1.17, 2.17, 26.93], [-3.52, 2.61, 27.5], [8.27, 5.48, 27.49], [1.74, 4.2, 43.41], [3.99, 4.99, 42.09], [3.54, 2.64, 40.8], [1.75, 4.23, 38.4], [4.0, 5.01, 37.08], [3.55, 2.66, 35.76], [1.75, 4.21, 33.38], [4.0, 5.0, 32.06], [3.54, 2.66, 30.73], [-2.31, 4.98, 43.41], [-0.06, 5.78, 42.09], [-0.51, 3.42, 40.8], [-2.3, 5.01, 38.4], [-0.05, 5.8, 37.08], [-0.49, 3.44, 35.76], [-2.31, 5.0, 33.37], [-0.05, 5.78, 32.05], [-0.52, 3.42, 30.75], [-0.96, 1.05, 43.41], [1.29, 1.85, 42.09], [0.84, 10.5, 40.8], [-0.95, 1.08, 38.4], [1.3, 1.87, 37.08], [0.85, 10.52, 35.76], [-0.94, 1.06, 33.37], [1.31, 1.87, 32.06], [-8.59, 5.04, 30.73], [-6.36, 5.77, 43.41], [-4.11, 6.56, 42.09], [-4.56, 4.21, 40.8], [-6.34, 5.8, 38.4], [-4.1, 6.59, 37.08], [-4.54, 4.23, 35.76], [-6.34, 5.79, 33.36], [-4.09, 6.59, 32.04], [-4.53, 4.23, 30.76], [4.43, 7.34, 43.41], [-2.76, 2.63, 42.09], [6.24, 5.78, 40.8], [4.45, 7.37, 38.4], [-2.75, 2.66, 37.08], [6.25, 5.8, 35.76], [4.44, 7.35, 33.38], [-2.75, 2.64, 32.08], [6.23, 5.82, 30.74], [5.78, 3.41, 43.41], [-1.41, 9.71, 42.09], [-1.86, 7.35, 40.8], [5.8, 3.44, 38.4], [-1.4, 9.73, 37.08], [-1.84, 7.37, 35.76], [5.81, 3.43, 33.37], [-1.39, 9.73, 32.04], [-1.83, 7.38, 30.73], [0.39, 8.13, 43.41], [2.64, 8.92, 42.09], [2.19, 6.57, 40.8], [0.4, 8.16, 38.4], [2.65, 8.94, 37.08], [2.2, 6.59, 35.76], [0.39, 8.14, 33.36], [2.65, 8.94, 32.05], [2.2, 6.58, 30.75]], "largest_force_eV_per_A": 0.042}, "run_times": ["structure search with the learned potential PET-MAD and D3 (191 atoms): 304 s on 16 vCPUs (AMD EPYC).", "r²SCAN+rVV10 potentials and edges of a bulk crystal in our DFT code (8 atoms): 3 s on 16 vCPUs (AMD EPYC).", "HSE06 band edges of a bulk crystal in our DFT code (8 atoms): 5 s on 16 vCPUs (AMD EPYC).", "r²SCAN+rVV10 relaxation of a slab in our DFT code, 3 runs (63 to 191 atoms): 37 to 391 s each on 16 vCPUs (AMD EPYC, Intel Xeon).", "r²SCAN+rVV10 single point of a slab in our DFT code (191 atoms): 397 s on 60 vCPUs (Intel Xeon).", "r²SCAN+rVV10 single point of a slab in our DFT code, 2 runs (63 to 128 atoms): 115 to 225 s each on 16 vCPUs (Intel Xeon)."]}